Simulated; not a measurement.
{"material": "Pa-3 SrN₂O₆(100) on P-43m Cu₃TaSe₄(100)", "family": "junctions of semiconductors and insulators", "design": {"substrate": "Cu3TaSe4", "film": "SrN2O6", "fit": 1}, "method": "One abrupt interface between two stoichiometric slabs in vacuum, at 0 K, with the film strained to the substrate. Indices are on the axes of each space group's standard setting. Each crystal was relaxed beforehand in r²SCAN+rVV10 in VASP. The learned potential PET-MAD ranked its faces and endings, and with D3 chose the arrangement, and but for magnetic metals and some other magnets set the film's thinning and inner displacements and each slab's far face, which DFT holds as they are. r²SCAN+rVV10 in our DFT code (PAW, 480 eV, dipole correction) relaxed up to 6 Å on each side of the interface, and the same atoms of each slab alone, for up to three pairs of endings. The values are those of the pair with the highest work of separation less the cost of its two cuts, which is the potential's less what the bare slabs gain in DFT. That pair's bare substrate is then looked up in a table, made once beforehand, of the slabs that this library's calculations relaxed for the same cut of that face. The lowest in the same cell and on the same k-mesh is taken, unless one on another mesh, or in a smaller cell that tiles this one, is clearly lower. Any with more paired anions is passed over. The table's slab is run as it stands, in this cell and on this k-mesh, and here it's 0.20 J/m² lower than the search's own. So the work of separation, the substrate's bare levels and the dipole are that slab's. The bare film is the search's own, and may not be its lowest. The film is then joined to that slab again, as it is wherever under 0.5 J/m² of work is left. On that build the new cell ends within 0.05 J/m² of the first, so the first is reported, with none of its values from that build. The field that carries the joined cell's band edges to the interface is still fitted with the search's own slab. Band edges are those of the unstrained bulk crystals in HSE06, plus any spin–orbit shift, lined up by the atoms' potentials in each slab's middle, and followed to the interface along any field there. The spin–orbit shifts of Cu₃TaSe₄ and SrN₂O₆ are from r²SCAN in VASP.", "check_against_measurements": {"summary": "The valence offsets were compared with published measurements on 103 pairs, whatever face was measured, and the conduction offsets on 40, many of them derived from measured gaps. They were 0.91 and 0.93 eV off (root mean square). Half of the valence offsets were within 0.38 eV, but 19 missed by over 1 eV, and the worst by 3.9 eV. Sorted afterwards, those with a face that is said to be made neutral by a partly filled plane, or with a warning of a field, did no better than predicting no change, and those with a gap of over 6 eV were about 1.2 eV off. The work and the dipole are unchecked. About a fifth of the library was added after this comparison: most of its magnets, ordered alloys and semimetals, every crystal of over 24 atoms, and those with Pr, Nd or a noble gas.", "properties": {"valence offset": {"bar": "missed, with a mean error in a change of 0.92 eV, against a bar of 0.35 and 1.76 for predicting no change", "least_change_taken_as_resolved": "0.95 eV"}, "conduction offset": {"bar": "missed, with a mean error in a change of 0.70 eV, against a bar of 0.35 and 1.42 for predicting no change", "least_change_taken_as_resolved": "0.95 eV"}}}, "warnings": ["Only those faces of SrN₂O₆ that have small cells were tried, so it may have one of lower energy.", "Nothing tests how far the two crystals would react in time, or whether this interface could be grown. Other faces, endings or oxygen contents can give very different values."], "caution": "Some of these results are doubtful; see the notes after them.", "substrate": {"formula": "Cu3TaSe4", "space_group": "P-43m", "lattice_lengths_A": [5.619, 5.619, 5.619], "face": "(100)", "cells_in_the_ending": 2, "outer_planes_before_relaxing": "Cu, Se₄ at 1.4 Å, Cu₄Ta₂ at 2.8 Å", "on_the_relaxed_bare_face": "each element's outermost atom lies at a depth of 0.0 Å for Se, 1.4 Å for Cu and 1.5 Å for Ta", "hse06_gap_eV": 2.39, "r2scan_rvv10_gap_without_spin_orbit_coupling_eV": 1.74, "spin_orbit_coupling_included": true, "bare_ionisation_energy_eV": 6.19, "bare_electron_affinity_eV": 3.8}, "film": {"formula": "SrN2O6", "space_group": "Pa-3", "lattice_lengths_A": [7.684, 7.684, 7.684], "face": "(100)", "cells_in_the_ending": 1, "outer_planes_before_relaxing": "O₄, N₂ at 0.5 Å, Sr₂O₂ at 1.7 Å, O₂ at 1.9 Å", "on_the_relaxed_bare_face": "each element's outermost atom lies at a depth of 0.0 Å for O, 0.6 Å for N and 1.8 Å for Sr", "note": "The lattice lengths are the unstrained crystal's, and the bare levels the strained film's.", "hse06_gap_eV": 5.78, "r2scan_rvv10_gap_without_spin_orbit_coupling_eV": 4.31, "spin_orbit_coupling_included": true, "bare_ionisation_energy_eV": 9.44, "bare_electron_affinity_eV": 3.66}, "fit": "1 cell of SrN₂O₆(100) on 2 of Cu₃TaSe₄(100), with [001] along [011], in 63.2 Å² and 154 atoms; the film is strained by +3.4% and +3.4% in the plane and −1.9% along its normal", "values": {"valence_offset_eV": -4.49, "conduction_offset_eV": -1.11, "work_of_separation_J_per_m2": 0.15, "shortest_distance_across_A": 1.93, "interface_dipole_eV": -1.24, "alignment": "staggered (type II), with the lower conduction edge in SrN₂O₆ and the higher valence edge in Cu₃TaSe₄"}, "standard_errors": {"valence_offset_eV": 0.65, "conduction_offset_eV": 0.65, "shortest_distance_across_A": 0.65, "interface_dipole_eV": 0.65}, "definitions": {"valence_offset_eV": "The film's valence edge less the substrate's.", "conduction_offset_eV": "The film's conduction edge less the substrate's.", "work_of_separation_J_per_m2": "The energy to part the interface into two relaxed slabs, with the film still strained.", "shortest_distance_across_A": "The shortest distance between an atom of the substrate and one of the film.", "interface_dipole_eV": "How far joining raises the film's levels against the substrate's, from where a common vacuum level puts them.", "standard_errors": "Rough allowances for tied endings or joined cells, a field in a slab, charge in r²SCAN's bands or a semimetal's gap on the k-mesh. They aren't statistical, and leave out the method's own error."}, "search": ["the learned potential PET-MAD, with D3's dispersion, relaxed 32 placings, and has a work of separation of 0.47 J/m² for this one, against its own bare slabs", "Cu₃TaSe₄(100) is made neutral by a partly filled outer plane, and ends, before relaxing and in 2 cells of its face, in Cu, Se₄ at 1.4 Å, Cu₄Ta₂ at 2.8 Å", "SrN₂O₆ ends, before relaxing and in one cell of its face, in O₄, N₂ at 0.5 Å, Sr₂O₂ at 1.7 Å, O₂ at 1.9 Å"], "other_endings": [], "bonding": "shortest distance across 1.93 Å (O–Cu, the film's atom first); contacts within 1.17 times their covalent radii and 0.7 Å of both atoms' shortest: O–Cu 1.6 per nm² at 1.93 Å", "structure": {"cell_A": [[5.619, 5.619, 0.0], [-5.619, 5.619, 0.0], [0.0, 0.0, 56.0]], "symbols": "Cu Se Se Se Se Cu Cu Ta Cu Cu Ta Se Se Se Se Cu Cu Se Se Se Se Cu Cu Ta Cu Cu Ta Se Se Se Se Cu Cu Se Se Se Se Cu Cu Ta Cu Cu Ta Se Se Se Se Cu Cu Se Se Se Se Cu Cu Ta Cu Cu Ta Se Se Se Se Cu O O O O N N O O Sr Sr O O N N O O O O O O O O N N O O Sr Sr O O N N O O O O O O O O N N O O Sr Sr O O N N O O O O O O O O N N O O Sr Sr O O N N O O O O O O O O N N O O Sr Sr O O N N O O O O", "substrate_atoms": 64, "positions_from_the_learned_potential_A": [[2.8, 2.81, 6.9], [4.24, 4.24, 8.03], [1.37, 1.38, 8.03], [-1.39, 4.23, 8.0], [1.39, 7.01, 7.99], [0.0, 8.36, 9.43], [2.74, 5.62, 9.43], [2.81, 2.81, 9.48], [-0.0, 2.87, 9.43], [-2.76, 5.61, 9.43], [2.81, 8.43, 9.33], [1.39, 4.22, 10.87], [-1.4, 7.01, 10.86], [1.41, 9.82, 10.79], [4.2, 7.03, 10.79], [-2.81, 8.43, 12.23], [2.81, 8.43, 12.23], [4.22, 4.22, 13.62], [-4.22, 7.02, 13.62], [-1.4, 4.22, 13.62], [1.4, 7.02, 13.62], [-0.0, 8.43, 15.04], [2.81, 5.62, 15.04], [-2.81, 8.43, 15.04], [0.0, 2.81, 15.04], [-2.81, 5.62, 15.04], [2.81, 8.43, 15.04], [1.4, 4.22, 16.45], [-1.4, 7.02, 16.45], [-4.22, 4.22, 16.45], [-1.4, 1.4, 16.45], [-2.81, 8.43, 17.85], [2.81, 8.43, 17.85], [4.22, 4.22, 19.24], [-4.22, 7.02, 19.24], [-1.4, 4.22, 19.24], [1.4, 7.02, 19.24], [-0.0, 8.43, 20.65], [2.81, 5.62, 20.65], [-2.81, 8.43, 20.65], [0.0, 2.81, 20.65], [-2.81, 5.62, 20.65], [2.81, 8.43, 20.65], [1.4, 4.22, 22.07], [-1.4, 7.02, 22.07], [-4.22, 4.22, 22.07], [-1.4, 1.4, 22.07], [-2.79, 8.44, 23.49], [2.8, 8.43, 23.43], [-1.4, 9.84, 24.9], [-4.16, 7.03, 24.9], [-1.41, 4.25, 24.79], [1.36, 7.04, 24.81], [0.01, 8.4, 26.3], [2.73, 5.63, 26.22], [2.81, 2.83, 26.37], [0.01, 2.88, 26.19], [-2.7, 5.64, 26.3], [-2.81, 2.82, 26.2], [1.35, 4.26, 27.65], [-1.38, 7.06, 27.74], [-4.17, 4.24, 27.68], [-1.35, 1.39, 27.53], [-2.47, 3.08, 28.79], [0.13, 10.94, 49.1], [-2.44, 8.0, 48.98], [0.42, 8.79, 48.9], [1.03, 2.6, 48.79], [2.11, 2.12, 48.42], [-0.02, 9.88, 48.49], [-3.5, 6.96, 47.41], [-0.65, 9.9, 47.37], [-0.74, 7.16, 47.17], [-0.61, 1.36, 47.17], [2.09, 6.67, 47.26], [-1.13, 4.21, 47.24], [2.11, 6.02, 46.2], [-1.75, 4.25, 46.16], [-2.01, 5.35, 45.6], [3.2, 5.71, 45.66], [-2.14, 3.19, 45.61], [1.04, 5.66, 45.65], [-1.76, 8.42, 45.14], [-4.95, 6.05, 45.04], [0.72, 2.6, 45.13], [0.4, 8.51, 45.04], [1.09, 1.53, 44.6], [-0.72, 8.86, 44.6], [-3.76, 7.17, 43.62], [-0.8, 9.64, 43.64], [-3.45, 4.32, 43.49], [2.17, 4.32, 43.49], [2.47, 7.09, 43.34], [-0.48, 4.65, 43.35], [3.21, 7.14, 42.33], [-0.64, 5.39, 42.36], [3.7, 6.08, 41.84], [-1.8, 5.58, 41.9], [0.35, 5.95, 41.8], [-2.14, 2.63, 41.81], [-4.97, 5.45, 41.42], [-2.47, 8.75, 41.41], [0.86, 8.91, 41.38], [1.0, 2.77, 41.33], [2.16, 2.58, 40.86], [0.37, 9.96, 40.9], [-3.29, 7.44, 39.87], [-0.35, 9.91, 39.88], [-0.64, 7.14, 39.72], [-0.64, 1.51, 39.72], [2.0, 6.81, 39.57], [-0.93, 4.36, 39.57], [2.19, 6.07, 38.57], [-1.67, 4.3, 38.56], [-2.15, 5.36, 38.07], [3.35, 5.88, 38.11], [-1.94, 3.19, 38.02], [1.2, 5.52, 38.03], [-1.62, 8.34, 37.65], [-4.77, 6.0, 37.63], [0.64, 2.55, 37.58], [0.52, 8.7, 37.56], [1.12, 1.49, 37.1], [-0.63, 8.89, 37.1], [-3.76, 7.17, 36.08], [-0.8, 9.64, 36.1], [-3.45, 4.32, 35.95], [2.17, 4.32, 35.95], [2.36, 7.23, 35.78], [-0.58, 4.59, 35.74], [3.17, 7.17, 34.85], [-0.62, 5.35, 34.76], [3.56, 6.06, 34.41], [-1.72, 5.69, 34.26], [0.45, 5.8, 34.27], [-2.01, 2.6, 34.33], [-4.82, 5.4, 33.82], [-2.37, 8.6, 33.73], [0.68, 8.87, 33.82], [1.09, 2.85, 33.75], [2.18, 2.57, 33.21], [0.43, 9.96, 33.28], [-3.4, 7.51, 32.16], [-0.21, 10.0, 32.19], [-0.59, 7.15, 32.27], [-0.7, 1.47, 32.38], [2.14, 7.19, 32.08], [-0.47, 4.33, 31.96], [2.15, 6.56, 30.97], [-1.26, 4.33, 31.01], [-1.79, 5.35, 30.58], [3.21, 6.05, 30.58], [-1.52, 3.18, 30.49], [1.09, 6.5, 30.32]], "relaxed_positions_A": [[2.8, 2.81, 6.9], [4.24, 4.24, 8.03], [1.37, 1.38, 8.03], [-1.39, 4.23, 8.0], [1.39, 7.01, 7.99], [0.0, 8.36, 9.43], [2.74, 5.62, 9.43], [2.81, 2.81, 9.48], [-0.0, 2.87, 9.43], [-2.76, 5.61, 9.43], [2.81, 8.43, 9.33], [1.39, 4.22, 10.87], [-1.4, 7.01, 10.86], [1.41, 9.82, 10.79], [4.2, 7.03, 10.79], [-2.81, 8.43, 12.23], [2.81, 8.43, 12.23], [4.22, 4.22, 13.62], [-4.22, 7.02, 13.62], [-1.4, 4.22, 13.62], [1.4, 7.02, 13.62], [0.0, 8.43, 15.04], [2.81, 5.62, 15.04], [-2.81, 8.43, 15.04], [0.0, 2.81, 15.04], [-2.81, 5.62, 15.04], [2.81, 8.43, 15.04], [1.4, 4.22, 16.45], [-1.4, 7.02, 16.45], [-4.22, 4.22, 16.45], [-1.4, 1.4, 16.45], [-2.81, 8.43, 17.85], [2.81, 8.43, 17.85], [4.22, 4.22, 19.24], [-4.22, 7.02, 19.24], [-1.4, 4.22, 19.24], [1.4, 7.02, 19.24], [0.0, 8.43, 20.65], [2.81, 5.62, 20.65], [-2.81, 8.43, 20.65], [0.0, 2.81, 20.65], [-2.81, 5.62, 20.65], [2.81, 8.43, 20.65], [1.4, 4.22, 22.07], [-1.4, 7.02, 22.07], [-4.22, 4.22, 22.07], [-1.4, 1.4, 22.07], [-2.8, 8.43, 23.49], [2.79, 8.41, 23.44], [-1.42, 9.84, 24.91], [-4.19, 7.01, 24.89], [-1.41, 4.21, 24.81], [1.35, 7.0, 24.82], [-0.02, 8.37, 26.28], [2.71, 5.6, 26.27], [2.8, 2.8, 26.36], [-0.0, 2.84, 26.22], [-2.74, 5.62, 26.28], [-2.83, 2.8, 26.2], [1.35, 4.2, 27.7], [-1.4, 7.03, 27.74], [-4.22, 4.24, 27.66], [-1.39, 1.39, 27.61], [-2.54, 3.09, 28.78], [0.17, 11.0, 48.94], [-2.39, 8.06, 48.82], [0.46, 8.85, 48.74], [1.07, 2.66, 48.63], [2.15, 2.18, 48.26], [0.02, 9.93, 48.33], [-3.46, 7.01, 47.25], [-0.61, 9.95, 47.21], [-0.7, 7.21, 47.01], [-0.57, 1.41, 47.01], [2.13, 6.73, 47.1], [-1.08, 4.27, 47.07], [2.15, 6.07, 46.04], [-1.71, 4.31, 46.0], [-1.97, 5.4, 45.44], [3.24, 5.77, 45.5], [-2.1, 3.24, 45.45], [1.08, 5.72, 45.49], [-1.72, 8.48, 44.98], [-4.91, 6.1, 44.88], [0.76, 2.65, 44.97], [0.44, 8.56, 44.88], [1.13, 1.58, 44.44], [-0.67, 8.92, 44.44], [-3.72, 7.22, 43.46], [-0.76, 9.7, 43.48], [-3.41, 4.37, 43.33], [2.21, 4.38, 43.33], [2.51, 7.15, 43.18], [-0.44, 4.7, 43.19], [3.25, 7.19, 42.17], [-0.6, 5.45, 42.19], [3.74, 6.14, 41.68], [-1.76, 5.64, 41.74], [0.39, 6.0, 41.64], [-2.09, 2.69, 41.64], [-4.93, 5.51, 41.26], [-2.42, 8.8, 41.25], [0.91, 8.96, 41.22], [1.05, 2.82, 41.17], [2.2, 2.63, 40.7], [0.42, 10.02, 40.74], [-3.25, 7.5, 39.71], [-0.31, 9.96, 39.71], [-0.6, 7.19, 39.56], [-0.6, 1.57, 39.56], [2.04, 6.86, 39.41], [-0.89, 4.41, 39.41], [2.23, 6.12, 38.41], [-1.63, 4.36, 38.4], [-2.11, 5.41, 37.91], [3.39, 5.93, 37.95], [-1.9, 3.25, 37.86], [1.24, 5.57, 37.87], [-1.58, 8.39, 37.49], [-4.73, 6.06, 37.47], [0.68, 2.6, 37.42], [0.56, 8.76, 37.4], [1.16, 1.54, 36.94], [-0.59, 8.95, 36.93], [-3.72, 7.22, 35.92], [-0.76, 9.7, 35.94], [-3.41, 4.37, 35.79], [2.21, 4.38, 35.79], [2.41, 7.27, 35.65], [-0.52, 4.66, 35.63], [3.23, 7.21, 34.72], [-0.58, 5.45, 34.66], [3.61, 6.1, 34.28], [-1.7, 5.8, 34.2], [0.47, 5.87, 34.15], [-1.94, 2.65, 34.22], [-4.74, 5.45, 33.71], [-2.34, 8.7, 33.63], [0.75, 8.91, 33.73], [1.12, 2.97, 33.68], [2.2, 2.67, 33.13], [0.49, 10.0, 33.18], [-3.41, 7.58, 32.1], [-0.16, 10.03, 32.11], [-0.59, 7.2, 32.09], [-0.64, 1.53, 32.19], [2.11, 7.22, 32.03], [-0.59, 4.31, 32.01], [2.15, 6.38, 31.07], [-1.42, 4.34, 31.07], [-1.93, 5.39, 30.69], [3.24, 5.85, 30.77], [-1.71, 3.22, 30.53], [1.1, 6.11, 30.45]], "largest_force_eV_per_A": 0.176}, "notes_on_the_results": {"warnings": ["Cu₃TaSe₄'s bare levels, and so the dipole, are those of its partly filled plane, and may be far from a real surface's. So may the line-up, where the crystals hardly bond.", "In the slab of SrN₂O₆, the elements' potentials have shifted from the bulk's by amounts that differ by 0.26 eV, and their mean places its edges.", "Alone, the slab of Cu₃TaSe₄ has rearranged, moving an atom of Cu by 4.0 Å. Its bare levels are that slab's, and the work is measured against it.", "In the joined cell, through much of the slab of SrN₂O₆, some distances between neighbours have changed by about 0.3 Å beyond any strain, so it may no longer have the structure that is named.", "The two joined cells are within 0.1 J/m² of each other, so either may form. The standard errors allow half of the differences between their values.", "The comparison with measurements had each search's own bare slabs and joined cell, so it doesn't test a work that is found this way."]}, "run_times": ["structure search with the learned potential PET-MAD and D3 (154 atoms): 641 s on 16 vCPUs (AMD EPYC).", "r²SCAN+rVV10 potentials and edges of a bulk crystal in our DFT code, 2 runs (8 to 36 atoms): 5 to 6 s each on 16 vCPUs (AMD EPYC).", "HSE06 band edges of a bulk crystal in our DFT code (8 atoms): 12 s on 16 vCPUs (AMD EPYC).", "HSE06 band edges of a bulk crystal in our DFT code (36 atoms): 16 s on 60 vCPUs (AMD EPYC).", "r²SCAN+rVV10 relaxation of a slab in our DFT code, 3 runs (64 to 154 atoms): 112 to 1,127 s each on 16 vCPUs (Intel Xeon).", "r²SCAN+rVV10 single point of a slab in our DFT code, 3 runs (64 to 154 atoms): 47 to 660 s each on 16 vCPUs (AMD EPYC, Intel Xeon).", "r²SCAN+rVV10 single point of the table's slab in our DFT code (64 atoms): 102 s on 16 vCPUs (AMD EPYC).", "r²SCAN+rVV10 single point of a slab in our DFT code, 2 runs (154 atoms): 132 to 142 s each on 32 vCPUs (AMD EPYC).", "r²SCAN+rVV10 single point of a slab in our DFT code (64 atoms): 109 s on 16 vCPUs (Intel Xeon).", "r²SCAN+rVV10 single point of a slab in our DFT code (90 atoms): 66 s on 8 vCPUs (AMD EPYC).", "potentials and band edges of a bulk crystal in our DFT code, in r²SCAN+rVV10, 2 runs (8 to 36 atoms): 9 to 11 s each on 16 vCPUs (Intel Xeon).", "search of a film's placings with the learned potential PET-MAD and D3 (154 atoms): 113 s on 16 vCPUs (AMD EPYC).", "r²SCAN+rVV10 relaxation of a slab in our DFT code (154 atoms): 628 s on 16 vCPUs (Intel Xeon).", "HSE06 band edges of Cu₃TaSe₄, at listed points and over the zone, in our DFT code (8 atoms): 18 s on 16 vCPUs (AMD EPYC).", "HSE06 band edges of SrN₂O₆, at listed points and over the zone, in our DFT code (36 atoms): 21 s on 16 vCPUs (AMD EPYC)."]}